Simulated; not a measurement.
{"formula": "Fr2NaGaP2", "space_group": "Ibam", "property": "relaxed structure and formation energy", "method": {"name": "r²SCAN+rVV10", "program": "dft", "known_error": "On compounds with a large volume per atom in our tests, it missed measured formation enthalpies by 0.06 eV per atom and volumes by 1.7% on average."}, "notes": ["A learned potential took the relaxation's first steps, and DFT finished it. No distortion of lower symmetry was looked for, except any that an order of spins or orbitals brings, so the crystal may be unstable against one.", "The values with spin–orbit coupling rest on a further run, with no atom moved. All the others leave it out.", "The hull is built from a list of measured and predicted phases of these elements, in the same method. Most of those were relaxed by a learned potential and then loosely by DFT, which in a few left the potential's cell as it was.", "Our list of phases has no other structure of this formula, so none was compared.", "Nearly all the compounds of Fr from which the hull is built are copies of like elements' compounds, so a missing competing phase is likelier than usual.", "Francium has no stable isotope, so this crystal is radioactive.", "The gap in r²SCAN+rVV10 is typically 20 to 30% too narrow, by our tests."], "structure": {"cell": {"a": 6.722, "b": 16.491, "c": 6.466}, "sites": [["Fr", "8j", 0.2309, 0.1728, 0], ["Na", "4a", 0, 0, 0.25], ["Ga", "4b", 0.5, 0, 0.25], ["P", "8j", 0.1975, 0.422, 0]], "relaxed_in": "r²SCAN+rVV10", "before_relaxation": {"source": "a guess, made by putting other elements into another crystal's structure, with its cell estimated from like compounds, by learned potentials and a fit to DFT's volumes", "space_group": "Ibam", "cell": {"a": 6.842, "b": 16.323, "c": 6.55}, "sites": [["Fr", "8j", 0.2341, 0.1728, 0], ["Na", "4a", 0, 0, 0.25], ["Ga", "4b", 0.5, 0, 0.25], ["P", "8j", 0.1975, 0.4201, 0]]}}, "values": {"formation_energy_eV_per_atom": -0.583, "energy_above_hull_meV_per_atom": 0, "band_gap_eV": 1.54, "gap_is_direct": false, "least_direct_gap_eV": 1.57, "density_g_per_cm3": 5.57, "volume_Å3_per_atom": 29.86, "magnetic_order": "none", "formation_energy_with_spin_orbit_eV_per_atom": -0.588, "band_gap_with_spin_orbit_eV": 1.54, "least_direct_gap_with_spin_orbit_eV": 1.55, "dimensions_of_bonding": 3, "is_polar": false, "nearest_neighbours_Å": {"Ga–P": 2.46, "Na–P": 2.9, "Fr–P": 3.5}, "neighbours": {"Fr": "6 P at 3.50 to 4.16 Å, 2 Na at 3.63 Å, 2 Ga at 3.74 Å and 4 Fr (2 at 4.12 and 2 at 4.22 Å)", "Na": "4 P at 2.90 Å [NaP₄, with angles of 91, 112 and 127°]", "Ga": "4 P at 2.46 Å [GaP₄ tetrahedron, angles 98 to 117°]", "P": "2 Ga at 2.46 Å (82° apart), 2 Na at 2.90 Å and 6 Fr at 3.50 to 4.16 Å"}, "shortest_distances_of_other_pairs_Å": {"Na–Na": 3.23, "Ga–Ga": 3.23, "Na–Ga": 3.36}, "lowest_mixture_of_other_formulas": [{"formula": "Fr3GaP2", "space_group": "P2_1/c", "share_of_atoms": 0.667, "formation_energy_eV_per_atom": -0.533, "structure_is_by_analogy": true}, {"formula": "Na3GaP2", "space_group": "P2_1/c", "share_of_atoms": 0.333, "formation_energy_eV_per_atom": -0.539, "structure_is_by_analogy": true}], "energy_above_that_mixture_meV_per_atom": -48}, "notes_on_the_results": {"notes": ["Through its 4 P, Na shares edges with 2 Na and 2 Ga, and corners with 4 Ga. Through its 4 P, Ga shares edges with 2 Na and 2 Ga, and corners with 4 Na. That count leaves out Fr.", "The strongest bonds, judged by their lengths, form a three-dimensional network, which would be layers without the Fr–P bonds of 4.12 Å or more.", "The formation energy is relative to bcc Fr (a calculated form, as the solid has never been made), bcc Na, α-Ga and black P (measured enthalpies usually start from red P or else from white P, which lies higher).", "The relaxed crystal is itself among the listed phases, one built by analogy with a form of Cs₂NaGaP₂.", "No moments survive from a start with parallel spins.", "The band gap is indirect, from a point near k = (0.33, 0, 0.33) to Γ. The least direct gap lies at Γ. Here k is in the reciprocal axes of the conventional cell."]}, "run_times": {"relaxation_and_ground_state": ["The learned potential PET-MAD, first guess at the structure, which DFT may not use (12 atoms): 10 s on 4 vCPUs (AMD EPYC).", "r²SCAN+rVV10 single point, 3 runs (12 atoms): from 37 s (3×3×3 k-mesh) to 2.2 min (32 k-points, spin-polarised) on 4 vCPUs, summing to 3.9 min.", "r²SCAN+rVV10 relaxation (12 atoms, 32 k-points, 6 steps): 71 s on 16 vCPUs (Intel Xeon).", "r²SCAN+rVV10 single point with band energies (12 atoms, 32 k-points, bands at 61 k-points): 17 s on 16 vCPUs (Intel Xeon).", "r²SCAN+rVV10 single point with band energies (12 atoms, 32 k-points, bands at 21 k-points): 62 s on 4 vCPUs (Intel Xeon).", "r²SCAN+rVV10+SOC single point with band energies (12 atoms, 3×3×3 k-mesh, bands at 12 k-points): 57 s on 16 vCPUs (Intel Xeon).", "Together these used 59 vCPU-minutes."]}}